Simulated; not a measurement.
{"property": "nucleation of a metal on a surface: a small cluster, flat against heaped", "metal": "Cu", "atoms": 6, "substrate": "bare β-Si₃N₄(0001)", "series": ["Cu clusters on bare β-Si₃N₄(0001), by the number of atoms", "Clusters of 6 atoms on bare β-Si₃N₄(0001), by the metal", "Clusters of 6 Cu atoms, by the substrate"], "slab": "The slab was cut from the bulk crystal, with five atomic planes. Its lowest layers are held at the bulk's places, and their cut bonds are capped with H. Its top was annealed with the learned potential PET-MAD-S 1.6, and r²SCAN+rVV10 then chose among several forms. Its cell has 123 atoms. This is the cleaved face, whose threefold Si and twofold N atoms have states in the gap. The crystal's own narrow channels run straight through the slab, to its held back. So a structure in which the slab's atoms have moved far can count some of that gain as binding.", "method": "Plane-wave PAW DFT, with a dipole correction, a 2×2 k-mesh and 0.03 eV of Gaussian smearing, from which the energies are extrapolated to none. r²SCAN+rVV10 (cutoff 510 eV) chose the structures. PBEsol (510 eV) and rev-vdW-DF2 (510 eV) relaxed those again wherever they give a value, with no wider search. All are on r²SCAN+rVV10's lattice. HSE06+D3(BJ) (510 eV) gives single points on r²SCAN+rVV10's structures. In the DFT code each final energy had a search for lower electronic states with collinear spins, which doesn't try every magnetic order. There is no spin–orbit, zero-point or thermal term, and no vibrations were calculated. The free atom is in each method's lowest state, which needn't be the real atom's.", "search": "The learned potentials PET-MAD-S v1.6.0 and PET-OMat-S v1.0.0 (with D3) and a third one relaxed 550 random, grown and altered starts, and any that split or came within 4.3 Å of its periodic image was dropped. r²SCAN+rVV10 at 450 eV on a 1×1 k-mesh shifted off Γ began to relax 23 of their low structures, and went on with 5, of which 2 had the full settings. A potential also chose some of the relaxations' steps, but every structure here ends on DFT's own forces (at most 0.06 eV/Å, or 0.08 in the other relaxed methods).", "definitions": "A cluster is heaped if an atom sits on top of others, or stands over 1.2 Å above one and clearly further from the slab, so an upright one counts. Any other is called flat, and can be tilted, puckered or even three-dimensional. Either may be a saddle. One under which a bond of the slab has parted counts apart, as reacted. Reactions, alloying and defects weren't searched for. But for their difference, the energies are of the lower of flat and heaped, and a positive binding is a gain.", "known_errors": "This method missed our own marks against measurements. In r²SCAN+rVV10, dimers' binding on metals had a median error of 47% (0.09 eV; always guessing the measured median gives 34%), too strong in 6 of 14, with the right sign in 10 of 11 changes over 0.1 eV. Lone atoms' binding, nearly all on metals, had a median error of 26% (0.53 eV; always guessing the measured median gives 15%), too strong in 21 of 26, with the right sign in 48 of 62 changes over 0.1 eV. Whether the flat cluster of six is the lower gave the observed wetting in 50 of 59 pairs, and wrongly said 'wets' in 9 and 'does not wet' in 0, while guessing that metals alone are wetted gets 50. No nitride, silica or passivated face was among these. A search of twice the effort from another seed, on 25 random pairs of this sort, ended over 0.1 eV lower for 8 of 129 structures and as much higher for 1 (by at most 1.2 eV, or 11% of that one's binding against free atoms). It found 6 forms that the first hadn't, and missed 3. With a denser mesh (and a metal one layer thicker) or a wider sheet, the binding per atom of 12 clusters of four against free atoms moved by at most 0.09 eV (2%). Heaped less flat moved by at most 0.11 eV (10% of its mean size), but for one case whose new search missed the lowest heap, by 2.0 eV.", "doubts": ["Some of these results are doubtful; see the notes after them."], "energies_eV": {"heaped less flat, for the whole cluster (positive if flat is lower)": {"r²SCAN+rVV10": 0.08, "PBEsol": 0.11, "rev-vdW-DF2": -0.03, "HSE06+D3(BJ)": 0.28}, "binding per atom, against lone adatoms": {"r²SCAN+rVV10": 0.16, "PBEsol": 0.22, "rev-vdW-DF2": 0.28, "HSE06+D3(BJ)": 0.21}, "binding of the last atom, against a lone adatom": {"r²SCAN+rVV10": -0.02, "PBEsol": 0.11, "rev-vdW-DF2": 0.16}, "energy per atom over the bulk metal": {"r²SCAN+rVV10": 0.3, "PBEsol": 0.25, "rev-vdW-DF2": 0.2}, "binding per atom, against free atoms": {"r²SCAN+rVV10": 3.84, "PBEsol": 3.82, "rev-vdW-DF2": 3.39, "HSE06+D3(BJ)": 3.42}, "binding against two clusters, of 4 and 2 atoms": {"r²SCAN+rVV10": 0.18, "PBEsol": 0.28, "rev-vdW-DF2": 0.22, "HSE06+D3(BJ)": 0.5}, "binding against two clusters, of 3 and 3 atoms": {"r²SCAN+rVV10": 0.43, "PBEsol": 0.77, "rev-vdW-DF2": 0.59}}, "agreement_on_the_sign": {"heaped less flat, for the whole cluster (positive if flat is lower)": "too close to tell, as a value is within 0.05 eV of zero", "binding per atom, against lone adatoms": "all 4 methods agree"}, "structures_in_r²SCAN+rVV10": {"surface_cell_ang": [[13.16, 0.0], [-6.58, 11.4]], "flat": {"shape": "planar", "raised_atoms": 0, "distances_between_neighbours_ang": [2.34, 2.34, 2.35, 2.38, 2.38, 2.39], "each_atom's_nearest_in_the_slab_ang": ["N 1.96", "N 1.95", "N 1.96", "N 1.97", "N 1.95", "N 1.95"], "heights_over_the_clean_slab's_highest_atom_but_H_ang": [1.05, 0.78, 1.05, 1.05, 0.78, 0.78], "largest_move_of_a_slab_atom_but_H_ang": 0.42, "bader_charge_e": 1.41, "atoms'_Hirshfeld_moments_muB": [0.0, 0.0, 0.0, 0.0, 0.0, 0.0], "moment_of_the_cell_muB": 0.0, "highest_filled_and_lowest_empty_level_on_the_mesh_from_the_vacuum_eV": [-4.75, -3.68], "binding_within_the_cluster_lifted_off_and_frozen_eV": 9.49, "binding_of_that_frozen_cluster_to_the_slab_eV": 13.54, "distance_to_its_periodic_image_ang": 7.1, "atoms_from_its_middle_ang": ["Cu -0.69 1.19 0.13", "Cu 3.36 1.22 -0.13", "Cu 1.38 0.00 0.13", "Cu -0.69 -1.19 0.13", "Cu -2.74 2.30 -0.13", "Cu -0.62 -3.52 -0.13"], "nearest_slab_atoms_ang": ["N 4.61 2.37 -1.11", "N -4.36 2.80 -1.11", "N -0.25 -5.17 -1.11", "N -0.20 2.55 -1.20", "N 2.31 -1.10 -1.20", "N -2.11 -1.45 -1.20", "Si 1.10 -2.27 -1.07", "Si 1.41 2.09 -1.07", "Si -2.52 0.18 -1.07", "N -2.17 1.01 -2.61", "N 0.21 -2.39 -2.61", "N 1.96 1.37 -2.61", "Si 3.81 3.78 -1.37", "Si 1.37 -5.19 -1.37", "Si -5.18 1.41 -1.37", "Si -1.16 2.44 -2.59", "Si -1.53 -2.23 -2.59", "Si 2.69 -0.22 -2.59", "N 2.18 -3.78 -0.90", "N 2.18 3.78 -0.90", "N -4.36 0.00 -0.90", "N -2.21 3.82 -2.58", "N 4.42 0.00 -2.58", "N -2.21 -3.83 -2.58", "Si -3.91 3.63 -2.56", "Si 5.10 1.57 -2.56", "Si -1.19 -5.20 -2.56"]}, "heaped": {"shape": "three-dimensional", "raised_atoms": 1, "distances_between_neighbours_ang": [2.34, 2.34, 2.35, 2.35, 2.36, 2.4, 2.49, 2.49], "each_atom's_nearest_in_the_slab_ang": ["N 1.95", "N 1.93", "N 1.91", "N 1.92", "N 1.95", "Si 3.98"], "heights_over_the_clean_slab's_highest_atom_but_H_ang": [0.78, 1.09, 1.03, 1.04, 0.84, 2.93], "largest_move_of_a_slab_atom_but_H_ang": 0.41, "bader_charge_e": 1.21, "atoms'_Hirshfeld_moments_muB": [0.0, 0.0, 0.0, 0.0, 0.0, 0.0], "moment_of_the_cell_muB": 0.0, "highest_filled_and_lowest_empty_level_on_the_mesh_from_the_vacuum_eV": [-4.71, -3.46], "binding_within_the_cluster_lifted_off_and_frozen_eV": 10.35, "binding_of_that_frozen_cluster_to_the_slab_eV": 12.59, "distance_to_its_periodic_image_ang": 7.1, "atoms_from_its_middle_ang": ["Cu 3.26 0.70 -0.50", "Cu -0.86 0.63 -0.19", "Cu -0.72 -1.86 -0.25", "Cu 1.32 -0.58 -0.24", "Cu -2.92 1.71 -0.45", "Cu -0.08 -0.60 1.64"], "nearest_slab_atoms_ang": ["N -2.12 -1.95 -1.54", "N 2.20 -1.62 -1.60", "N -0.29 1.87 -1.56", "N -4.48 2.26 -1.48", "N 4.51 1.84 -1.48", "Si 1.36 1.55 -1.48", "Si -2.66 -0.36 -1.46", "Si 1.01 -2.81 -1.48", "Si -5.29 0.86 -1.75", "N 1.88 0.85 -3.02", "Si 3.71 3.26 -1.74", "N -4.49 -0.56 -1.29", "N -2.31 0.47 -3.00", "N 2.07 3.25 -1.29", "N 4.32 -0.53 -2.96", "Si 2.60 -0.75 -2.99", "N -2.31 3.27 -2.92", "Si -1.64 -2.78 -2.95", "Si -1.27 1.87 -2.95", "Si 4.99 1.04 -2.94", "Si -4.02 3.10 -2.92", "N 0.10 -2.96 -2.99"]}}, "states_in_HSE06+D3(BJ)": {"flat": {"moment_of_the_cell_muB": 0.0, "highest_filled_and_lowest_empty_level_on_the_mesh_from_the_vacuum_eV": [-5.06, -3.26]}, "heaped": {"moment_of_the_cell_muB": 0.0, "highest_filled_and_lowest_empty_level_on_the_mesh_from_the_vacuum_eV": [-5.01, -3.18]}, "clean slab": {"band_edges_from_the_vacuum_on_a_3x3_mesh_through_Gamma_eV": [-6.75, -3.02]}, "D3's_part_of_heaped_less_flat_which_can_jump_with_coordination_eV": 0.18}, "lone_adatom": {"binding_against_the_free_atom_eV": {"r²SCAN+rVV10": 3.68, "PBEsol": 3.6, "rev-vdW-DF2": 3.12, "HSE06+D3(BJ)": 3.21}, "in_r²SCAN+rVV10": {"each_atom's_nearest_in_the_slab_ang": ["N 1.97, N 2.01"], "heights_over_the_clean_slab's_highest_atom_but_H_ang": [0.05], "largest_move_of_a_slab_atom_but_H_ang": 0.39, "bader_charge_e": 0.6, "atoms'_Hirshfeld_moments_muB": [0.0], "moment_of_the_cell_muB": 1.0, "highest_filled_and_lowest_empty_level_on_the_mesh_from_the_vacuum_eV": [-5.14, -3.83]}}, "free_atom's_unpaired_electrons": {"r²SCAN+rVV10": 1.0, "PBEsol": 1.0, "rev-vdW-DF2": 1.0, "HSE06+D3(BJ)": 1.0}, "bulk_metal_cohesive_energy_eV": {"r²SCAN+rVV10": 4.14, "PBEsol": 4.08, "rev-vdW-DF2": 3.6}, "clean_slab_in_r²SCAN+rVV10": {"band_edges_from_the_vacuum_on_a_3x3_mesh_through_Gamma_eV": [-6.19, -3.34]}, "other_runs": "Those of the lone adatom, the clean slab and the other references are in this pair's record of two atoms, and each smaller cluster's in its own.", "notes_on_the_results": {"doubts": ["The program questioned the state or energy of the flat cluster of 5 in PBEsol (unconfirmed_state) and the flat cluster of 5 in rev-vdW-DF2 (unconfirmed_state)."]}, "run_times": ["relaxations with a learned potential, and not DFT, 5 runs (129 atoms): 2 to 28 s each on one shared H100.", "search for a cluster's structures on the learned potential PET-MAD-S v1.6.0 (129 atoms): 1,356 s on 8 vCPUs (AMD EPYC).", "search for a cluster's structures on the learned potential PET-OMat-S v1.0.0 (129 atoms): 426 s on 8 vCPUs (Intel Xeon).", "r²SCAN+rVV10 points of a first look at a cluster, in the DFT code, 11 runs (129 atoms): 91 to 234 s each on 8 vCPUs (AMD EPYC, Intel Xeon).", "r²SCAN+rVV10 points of a first look at a cluster (first steps chosen on PET-MAD-S v1.6.0, corrected to them), in the DFT code, 7 runs (129 atoms): 126 to 310 s each on 8 vCPUs (AMD EPYC, Intel Xeon).", "r²SCAN+rVV10 points of a first look at a cluster (first steps chosen on PET-OMat-S v1.0.0, corrected to them), in the DFT code, 5 runs (129 atoms): 146 to 267 s each on 8 vCPUs (Intel Xeon).", "r²SCAN+rVV10 points that relax a cluster, in the DFT code, 4 runs (129 atoms): 52 to 496 s each on 8 vCPUs (AMD EPYC, Intel Xeon).", "r²SCAN+rVV10 points that relax a cluster (first steps chosen on PET-MAD-S v1.6.0, corrected to them), in the DFT code (129 atoms): 74 s on 8 vCPUs (Intel Xeon).", "r²SCAN+rVV10 points that relax a cluster, with the search for lower states, in the DFT code, 2 runs (129 atoms): 528 to 594 s each on 16 vCPUs (AMD EPYC).", "PBEsol points that relax a cluster, with the search for lower states, in the DFT code, 2 runs (129 atoms): 176 to 427 s each on 16 vCPUs (AMD EPYC, Intel Xeon).", "rev-vdW-DF2 points that relax a cluster, with the search for lower states, in the DFT code, 2 runs (129 atoms): 131 to 252 s each on 16 vCPUs (AMD EPYC).", "HSE06+D3(BJ) single point of a cluster on its slab, with the search for lower states, in the DFT code, 2 runs (129 atoms): 48 to 50 s each on one H200.", "r²SCAN+rVV10 single points of a cluster lifted off its slab, with the search for lower states, in the DFT code, 2 runs (6 atoms): 161 to 174 s each on 8 vCPUs (Intel Xeon)."]}